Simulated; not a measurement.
{"formula": "Y2NbNi9", "space_group": "P4/mmm", "property": "plasma frequency and Fermi velocity", "method": {"name": "r²SCAN", "program": "The DFT code and BoltzTraP2 26.3.1", "known_error": "In our tests on 28 metals, its plasma frequencies missed the measured ones by 13% in the median and were mostly too high, most of all in the magnets Fe and FeSn, at 1.7 and 2.6 times the measured."}, "notes": ["BoltzTraP2 interpolated the bands from 2052 irreducible k-points. The sums over the Fermi surface are at 300 K, without spin–orbit coupling. The plasma frequency is Drude's, unscreened. All electrons are taken to have one mean free path λ, which isn't calculated. Correlations that make electrons heavier are left out."], "values": {"plasma_frequency_eV": 3.15, "rms_fermi_velocity_1e5_m_per_s": 5.09, "resistivity_times_mean_free_path_1e-16_ohm_m2": 28.1, "lowest_plasma_frequency_eV": 3.08, "highest_plasma_frequency_eV": 3.19, "resistivity_times_mean_free_path_along_best_axis_1e-16_ohm_m2": 25.6, "resistivity_times_mean_free_path_along_worst_axis_1e-16_ohm_m2": 34.8}, "structure": {"cell": {"a": 3.751, "c": 11.327}, "sites": [["Y", "2g", 0, 0, 0.3304], ["Nb", "1a", 0, 0, 0], ["Ni", "1c", 0.5, 0.5, 0], ["Ni", "2e", 0, 0.5, 0.5], ["Ni", "2h", 0.5, 0.5, 0.323], ["Ni", "4i", 0, 0.5, 0.1506]], "relaxed_in": "r²SCAN", "starting_structure": "a guess, made by putting other elements into a known structure and scaling its cell"}, "ground_state": {"method": "r²SCAN", "program": "dft", "energy_above_hull_meV_per_atom": 120, "magnetic_order": "none"}, "notes_on_the_results": {"notes": ["The plasma frequency is 3.19 eV in the ab plane and 3.08 along c, with a root mean square of 3.15. On their own k-mesh, these sums have 0.20 states per eV and atom at the Fermi level.", "The resistivity times λ is 25.6 × 10⁻¹⁶ Ω m² in the ab plane and 34.8 along c, with a harmonic mean of 28.1."]}, "run_times": {"this_property": ["r²SCAN single point with band energies (12 atoms, 288 k-points, bands at 56 k-points): 19 s on 4 vCPUs (AMD EPYC).", "r²SCAN single point with band energies, 10 runs (12 atoms, 288 k-points): from 10 s (bands at 140 k-points) to 27 s (bands at 819 k-points) on 16 vCPUs (AMD EPYC), summing to 3.1 min.", "BoltzTraP2, band interpolation and Boltzmann transport, 5 runs (12 atoms): from 6 s (8 bands, 56 irreducible k-points) to 42 s (10 bands, 2,052 irreducible k-points) on 4 vCPUs (AMD EPYC), summing to 73 s.", "Together these used 56 vCPU-minutes."]}}